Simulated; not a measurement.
{"series": "The size of La on a site of Hf in crystals with a gap, at the charge 0", "what_changes": "the host", "about": "These values are gathered from the members' own records, and the series may have further members that aren't given here. A pair of members is compared in the methods that have both. The methods disagree on it if two put it in opposite orders, each by more than any stated margin, and it's otherwise too close to tell if one is within that margin. Signs are counted likewise. A percentage is null where the mean size is within the margin. Agreement between methods doesn't show that they're right.", "quantities": [{"quantity": "the relaxation volume, in Å³", "methods_and_checks": ["Plane-wave PAW DFT, from supercells' stresses, with each method on its own lattice. Against measurements, and as a share of their mean size, HSE06 missed the volumes of 12 dopants in Si, Ge, GaAs and diamond by 20% on average, the pressure shifts of 16 levels in Si, Ge, GaAs and InP by 19%, and the traceless dipoles of 6 defects in Si and diamond by 26%, with every clear sign right. Most of those levels' shifts are largely the band's own. No other host was checked, and so no oxide or nitride."], "members": [{"member": "monoclinic HfO2", "HSE06": 14.0, "DD-r²SCAN": 13.2, "r²SCAN": 13.4}, {"member": "zircon-type HfSiO4", "HSE06": 18.5, "DD-r²SCAN": 18.6, "HSEsol": 17.8}], "agreement": {"margin": 0.7, "all methods": {"on_each_member's_sign": {"agree": 2, "disagree": 0}, "on_each_pair's_order": {"agree": 1, "disagree": 0}}, "DD-r²SCAN against HSE06": {"on_each_member's_sign": {"agree": 2, "disagree": 0}, "on_each_pair's_order": {"agree": 1, "disagree": 0}, "mean_difference": -0.35, "mean_absolute_difference_as_percent_of_the_mean_size": 2.8, "mean_absolute_difference_in_changes_between_members_as_percent_of_their_mean_size": 20.0}}}]}